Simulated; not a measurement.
{"formula": "In3O2F5", "space_group": "Pnma", "property": "orbital make-up of the electronic states", "method": {"name": "r²SCAN, with Löwdin's projections of the states", "program": "our DFT code", "known_error": "In our tests on 61 crystals, our DFT code and VASP agreed within 0.05 eV on a centre and 1 point on a share nine times in ten, but another choice of orbitals often changes a share by 10 to 60% of itself, and typically moves a centre by 0.1 eV, or by 0.3 for an early metal's d and 0.7 for a metal's p."}, "notes": ["Our DFT code projects the states on free atoms' orbitals, made orthogonal by Löwdin's method, and our own script averages over energy, so counts and shares are approximate.", "A shell's centre is the mean energy of the middle 80% of its filled states, over all its element's atoms, and its marks are the means around their 10% and 90% points. Its count includes its share of the bonds, so a formally empty shell has one too.", "What a shell has below the lowest energy that is counted, as in the 2s bands of N, O and F, is left out, so its count can be short.", "Energies are from the valence-band top, and states are counted down to −12 eV, or −17 for In 5s. A shell may have gaps between its marks, so its centre is a mean and needn't be a level. Weight in a distant band can pull a mark far out, and the centre too.", "The shares of the highest filled and the lowest empty state are means over any states that are degenerate with them. Those within 0.3 eV can differ, since a flatter band nearby can outweigh that state.", "The rest of the states lies in shells that aren't named, such as most elements' outer s, or in no orbital, as between the atoms.", "These states are calculated without spin–orbit coupling, which would split In 5p.", "The remaining notes are on the crystal's structure and ground state.", "The gap of an oxide of Zn, Cd, In or tetravalent Sn in r²SCAN is often half the real one."], "structure": {"cell": {"a": 5.444, "b": 16.802, "c": 5.109}, "sites": [["In", "4c", 0.2317, 0.25, 0.0481], ["In", "8d", 0.1665, 0.0961, 0.4598], ["O", "8d", 0.0443, 0.6682, 0.7979], ["F", "4c", 0.0937, 0.25, 0.6574], ["F", "8d", 0.1238, 0.5132, 0.7107], ["F", "8d", 0.1657, 0.6214, 0.3194]], "relaxed_in": "r²SCAN", "starting_structure": "a guess, made by putting other elements into another crystal's structure, and relaxing or resizing it with learned potentials"}, "values": {"filled_shells": {"In 5s": {"electrons_per_atom": 0.5, "centre_eV": -5.29, "lower_mark_eV": -6.5, "upper_mark_eV": -2.3}, "In 5p": {"electrons_per_atom": 0.6, "centre_eV": -3.81, "lower_mark_eV": -5.4, "upper_mark_eV": -1.3}, "O 2p": {"electrons_per_atom": 4.9, "centre_eV": -1.73, "lower_mark_eV": -4.5, "upper_mark_eV": -0.5}, "F 2p": {"electrons_per_atom": 5.5, "centre_eV": -3.57, "lower_mark_eV": -5.6, "upper_mark_eV": -2.1}}, "shares_within_0.3_eV_of_the_valence_band_top_percent": {"O 2p": 94, "F 2p": 1, "In 5p": 1, "the rest": 3}, "shares_within_0.3_eV_of_the_conduction_band_bottom_percent": {"In 5s": 68, "In 5p": 4, "O 2p": 3, "F 2p": 3, "the rest": 22}, "shares_of_the_highest_filled_state_percent": {"O 2p": 96, "F 2p": 1, "the rest": 3}, "shares_of_the_lowest_empty_state_percent": {"In 5s": 74, "F 2p": 1, "O 2p": 1, "In 5p": 1, "the rest": 23}}, "ground_state": {"method": "r²SCAN", "program": "our DFT code", "energy_above_hull_meV_per_atom": 9, "magnetic_order": "none"}, "run_times": {"this_property": ["Our DFT code, r²SCAN single point with density of states (40 atoms, 75 k-points, 440-point k-mesh for the density of states): 82 s on 16 vCPUs (AMD EPYC)."]}}